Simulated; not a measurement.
{"material": "amorphous Ge₂₉Si₁₀S₄₀.₃Se₂₀.₇", "family": "chalcogenide glasses", "design": {"Ge": 29, "As": 0, "Sb": 0, "Si": 10, "Ga": 0, "chalcogens": {"S": 66, "Se": 34}}, "nominal_atomic_percent": {"Ge": 29, "Si": 10, "S": 40.26, "Se": 20.74}, "method": "One small cell of this glass, which a learned potential quenched from the melt. r²SCAN-D3 in the DFT code relaxed the atoms without spin, in a cell whose volume the potential had set, and HSE06 was run on the result. A gap lies between a cell's highest filled and lowest empty levels at Γ. The gap without tail states leaves about four orbitals per hundred atoms out of each band. The formation energy is from the elements' crystals, with no correction. The quench is many orders of magnitude faster than any real melt's, and the glass has no hydrogen or pores, so a deposited film may be denser or lighter. This composition may crystallise or unmix when it is really melted. In tests r²SCAN-D3 lowered the potential's resting cells by 20 to 75 meV/atom, so the potential's structures are approximate.", "check_against_measurements": "None of these values has been checked against measurements.", "atoms_in_the_cell": {"Ge": 23, "S": 32, "Se": 16, "Si": 8}, "shows_crystalline_order": false, "formation_energy_ev_per_atom": -0.356, "r2scan_gap_ev": 1.682, "r2scan_gap_without_tail_states_ev": 2.231, "hse06_gap_ev": 2.185, "hse06_gap_without_tail_states_ev": 2.779, "relaxation": {"converged": true, "steps": 13, "energy_change_ev": -1.583, "largest_force_left_ev_per_angstrom": 0.056}, "structure_from_the_learned_potential": {"cubic_cell_side_angstrom": 12.962, "positions_angstrom": {"Ge": [[11.957, 8.927, 9.506], [12.467, 2.242, 3.515], [9.782, 4.96, 2.985], [4.519, 6.35, 9.114], [3.285, 0.94, 11.217], [10.59, 5.72, 0.464], [7.905, 7.688, 3.708], [11.33, 10.471, 11.364], [7.79, 5.512, 5.872], [7.598, 10.614, 11.501], [2.801, 11.857, 8.57], [2.394, 4.656, 2.703], [3.488, 3.315, 0.925], [1.079, 6.738, 8.916], [8.201, 0.812, 6.268], [10.834, 11.7, 7.768], [0.366, 0.977, 9.487], [10.528, 1.413, 10.717], [2.78, 7.102, 2.785], [0.066, 12.346, 11.379], [5.691, 7.551, 0.551], [8.946, 9.458, 1.357], [3.245, 5.565, 5.848]], "S": [[12.292, 9.529, 0.297], [2.819, 11.102, 2.782], [7.596, 9.777, 9.314], [3.144, 3.724, 4.592], [4.631, 1.527, 1.709], [12.356, 2.671, 5.824], [3.475, 8.086, 0.928], [9.656, 11.572, 1.475], [7.444, 5.476, 3.392], [6.396, 6.528, 10.327], [1.801, 10.155, 5.697], [10.293, 5.445, 5.302], [10.773, 9.467, 7.671], [0.727, 8.079, 3.067], [12.289, 11.092, 3.565], [6.544, 0.158, 7.637], [3.501, 0.363, 5.537], [6.833, 1.011, 4.505], [8.353, 5.35, 12.856], [5.464, 9.48, 11.861], [4.456, 8.515, 8.534], [8.922, 8.724, 12.254], [11.004, 3.437, 0.009], [9.089, 2.712, 7.064], [7.645, 7.857, 5.869], [1.191, 8.975, 8.954], [7.972, 1.95, 0.822], [5.275, 4.085, 12.695], [9.627, 12.568, 9.401], [11.899, 2.641, 9.282], [9.906, 2.615, 3.525], [8.641, 2.761, 10.516]], "Se": [[11.861, 6.566, 9.865], [1.026, 5.968, 6.66], [2.749, 1.483, 8.934], [2.642, 5.681, 10.359], [0.188, 12.392, 7.686], [4.176, 7.44, 4.677], [5.66, 0.735, 11.324], [10.112, 8.164, 2.975], [12.779, 0.14, 0.686], [0.033, 4.538, 2.701], [5.464, 10.574, 5.307], [9.876, 12.253, 5.67], [1.895, 2.512, 12.335], [6.693, 9.266, 2.316], [2.42, 11.604, 11.239], [4.908, 4.806, 7.384]], "Si": [[5.956, 2.118, 0.167], [1.188, 10.04, 3.657], [8.958, 3.372, 12.493], [10.403, 3.315, 5.49], [3.361, 11.305, 4.848], [5.565, 12.799, 5.766], [11.783, 11.217, 1.488], [6.021, 8.597, 9.974]]}}, "structure_relaxed_by_dft": {"cubic_cell_side_angstrom": 12.962, "positions_angstrom": {"Ge": [[11.937, 9.139, 9.515], [12.464, 2.211, 3.492], [9.83, 5.029, 3.157], [4.542, 6.431, 9.053], [3.11, 1.017, 11.135], [10.544, 5.4, 0.478], [7.933, 7.727, 3.875], [11.066, 10.574, 11.361], [7.982, 5.679, 6.193], [8.326, 10.55, 11.399], [2.339, 11.233, 8.705], [2.248, 4.68, 2.715], [3.282, 3.198, 1.059], [1.142, 6.913, 8.786], [8.198, 0.853, 6.239], [10.885, 11.772, 7.576], [0.343, 1.182, 9.403], [10.548, 1.347, 10.625], [2.824, 7.077, 2.571], [12.618, 12.596, 11.329], [5.721, 7.639, 0.259], [9.043, 9.334, 1.448], [3.339, 5.732, 5.751]], "S": [[12.286, 9.542, 0.133], [2.932, 10.946, 2.733], [7.946, 9.445, 9.328], [3.144, 3.851, 4.581], [4.349, 1.375, 1.834], [12.475, 2.569, 5.864], [3.434, 7.992, 0.69], [9.688, 11.48, 1.49], [7.495, 5.484, 3.717], [6.314, 6.434, 10.371], [1.852, 10.116, 5.67], [10.484, 5.43, 5.454], [11.107, 9.562, 7.475], [0.799, 7.986, 3.003], [12.367, 11.001, 3.478], [6.503, 0.336, 7.616], [3.481, 0.365, 5.4], [6.865, 1.037, 4.439], [8.291, 5.157, 12.89], [5.499, 9.55, 11.789], [4.648, 8.582, 8.479], [8.933, 8.441, 12.432], [10.828, 3.074, 0.252], [9.032, 2.757, 7.029], [7.741, 8.018, 6.007], [1.295, 9.123, 9.483], [7.721, 1.796, 0.986], [5.104, 4.093, 0.097], [9.621, 12.614, 9.142], [11.821, 2.767, 9.293], [9.994, 2.635, 3.626], [8.569, 2.513, 10.604]], "Se": [[11.868, 6.73, 9.511], [1.156, 6.375, 6.5], [2.632, 1.672, 8.907], [2.595, 5.719, 10.181], [0.242, 12.534, 7.593], [4.306, 7.434, 4.395], [5.445, 0.852, 11.373], [10.165, 8.092, 3.132], [12.803, 0.133, 0.711], [12.897, 4.589, 2.689], [5.488, 10.653, 5.453], [9.793, 12.227, 5.516], [1.754, 2.581, 12.328], [6.804, 9.246, 2.396], [2.172, 11.721, 11.226], [4.963, 4.947, 7.261]], "Si": [[5.728, 2.059, 0.354], [1.258, 9.957, 3.608], [8.8, 3.129, 12.615], [10.55, 3.265, 5.609], [3.419, 11.264, 4.797], [5.558, 12.915, 5.734], [11.832, 11.165, 1.397], [6.183, 8.586, 10.024]]}}, "run_times": ["a learned potential's quench at 0.5 K/ps in LAMMPS, 4 melts to a run, 4 runs (400 atoms): 6,481 to 8,647 s each on 4 vCPUs (AMD EPYC).", "a learned potential's quench of 6 small cells in LAMMPS (80 atoms): 284 s on 4 vCPUs (AMD EPYC).", "r²SCAN-D3 relaxation, 6 runs (79 to 82 atoms): 70 to 282 s each on 16 vCPUs (AMD EPYC).", "r²SCAN-D3 single point, 6 runs (79 to 82 atoms): 8 to 25 s each on 16 vCPUs (AMD EPYC, Intel Xeon).", "HSE06 single point, 6 runs (79 to 82 atoms): 19 to 33 s each on 16 vCPUs (AMD EPYC)."]}